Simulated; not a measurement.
{"formula": "Ca2GdTaO6", "space_group": "Pc", "property": "magnetic ground state among collinear orders", "method": {"name": "r²SCAN", "program": "dft", "known_error": "On compounds whose moments are Gd's in our tests, it told rightly whether a magnet has a net moment or is an antiferromagnet in 74 of 88, and gave a net moment to 14 of the 68 antiferromagnets. Its competing phases and elements may have used any of our builds. Put on one zero, their energies agreed within 0.13 meV per atom in nine of ten, but about one magnetic run in fifty ended in another state."}, "notes": ["The moments are spins alone, and a site's is that within a sphere whose radius is about 0.4 of its atom's shortest bond.", "The values with spin–orbit coupling rest on a further run, with no atom moved and the spins started along c. All the others leave it out.", "In a wide-gap oxide of Ti, V, Nb, Ta, Mo or W, the gap in r²SCAN is typically 0 to 15% below the measured edge of absorption, by our tests."], "caution": "Some of these results are doubtful; see the notes after them.", "values": {"magnetic_order": "ferromagnetic", "kind_of_order_is_decided_in_this_method": false, "net_moment_μB_per_formula_unit": 7.0, "magnetisation_T": 0.62, "site_moments_μB": {"Gd": 6.85}, "with_spin_orbit": {"sizes_of_spin_moments_μB": {"Gd": 6.82}, "net_spin_moment_μB_per_formula_unit": 6.97}, "without_it_on_the_same_k_points": {"sizes_of_spin_moments_μB": {"Gd": 6.85}, "net_spin_moment_μB_per_formula_unit": 7.0}}, "structure": {"cell": {"a": 5.559, "b": 5.859, "c": 9.767, "beta": 124.21}, "sites": [["Ca", "2a", 0, 0.1966, 0], ["Ca", "2a", 0.2297, 0.245, 0.7458], ["Gd", "2a", 0.454, 0.3129, 0.4878], ["Ta", "2a", 0.7305, 0.246, 0.2459], ["O", "2a", 0.0863, 0.0756, 0.3067], ["O", "2a", 0.3915, 0.4276, 0.1957], ["O", "2a", 0.4989, 0.0436, 0.6716], ["O", "2a", 0.6214, 0.3119, 0.0183], ["O", "2a", 0.8259, 0.188, 0.4751], ["O", "2a", 0.9886, 0.477, 0.8251]], "relaxed_in": "r²SCAN", "starting_structure": "a guess, made by putting other elements into another crystal's structure, and relaxing or resizing it with learned potentials"}, "ground_state": {"method": "r²SCAN", "program": "dft", "energy_above_hull_meV_per_atom": 4}, "notes_on_the_results": {"notes": ["The lowest orders that were compared lie within 1 meV per magnetic atom of each other, so in this method the crystal would order only below about 10 K, if at all, unless other pairs of spins couple more strongly.", "Learned potentials relaxed some other structures of this formula and put them higher, and DFT didn't calculate them, so one may still be lower.", "The magnetic order is undecided, since the lowest states are too close to rank with confidence. One of them has opposed spins and no net moment, and the values are for another. The pairs that O bridges at over 140° are Gd–O–Gd at 5.35 Å (157°).", "This is the lowest state found from 12 collinear starts. The gap depends on the order: in r²SCAN and on the same k-points, another state, with opposed spins and no net moment, has a gap that is 0.11 eV wider."]}}